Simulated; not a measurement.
{"material": "I-42d SiO₂(110) on R-3m GeSb₂Te₄(0001)", "family": "junctions of semiconductors and insulators", "design": {"substrate": "GeSb2Te4", "film": "SiO2 I-42d", "fit": 1}, "method": "One abrupt interface between two stoichiometric slabs in vacuum, at 0 K, with the film strained to the substrate. Indices are on the axes of each space group's standard setting. Each crystal was relaxed beforehand in r²SCAN+rVV10 in VASP. The learned potential PET-MAD ranked its faces and endings, and with D3 chose the arrangement, and but for magnetic metals and some other magnets set the film's thinning and inner displacements and each slab's far face, which DFT holds as they are. r²SCAN+rVV10 in our DFT code (PAW, 480 eV, dipole correction) relaxed up to 6 Å on each side of the interface, and the same atoms of each slab alone, for up to three pairs of endings. The values are those of the pair with the highest work of separation less the cost of its two cuts, which is the potential's less what the bare slabs gain in DFT. Band edges are those of the unstrained bulk crystals in HSE06, plus any spin–orbit shift, lined up by the atoms' potentials in each slab's middle, and followed to the interface along any field there. The spin–orbit shifts of GeSb₂Te₄ are HSE06's own, on that build. They're how far the whole zone's edges move, against the mean potential, when the coupling is turned on.", "check_against_measurements": {"summary": "The valence offsets were compared with published measurements on 103 pairs, whatever face was measured, and the conduction offsets on 40, many of them derived from measured gaps. They were 0.91 and 0.93 eV off (root mean square). Half of the valence offsets were within 0.38 eV, but 19 missed by over 1 eV, and the worst by 3.9 eV. Sorted afterwards, those with a face that is said to be made neutral by a partly filled plane, or with a warning of a field, did no better than predicting no change, and those with a gap of over 6 eV were about 1.2 eV off. The work and the dipole are unchecked. About a fifth of the library was added after this comparison: most of its magnets, ordered alloys and semimetals, every crystal of over 24 atoms, and those with Pr, Nd or a noble gas.", "properties": {"valence offset": {"bar": "missed, with a mean error in a change of 0.92 eV, against a bar of 0.35 and 1.76 for predicting no change", "least_change_taken_as_resolved": "0.95 eV"}, "conduction offset": {"bar": "missed, with a mean error in a change of 0.70 eV, against a bar of 0.35 and 1.42 for predicting no change", "least_change_taken_as_resolved": "0.95 eV"}}}, "known_limit": "Our DFT code often warns that a k-mesh, which is shifted off Γ, lacks the crystal's symmetry. For 107 bulk crystals with that warning, the HSE06 gaps were within 0.1 eV of VASP's. Its effect on the slabs is untested.", "warnings": ["GeSb₂Te₄ is a small ordered cell, which stands for a crystal whose mixed atoms are usually disordered. Its gap and band edges may differ from a random one's by a few tenths of an eV.", "Nothing tests how far the two crystals would react in time, or whether this interface could be grown. Other faces, endings or oxygen contents can give very different values."], "caution": "Some of these results are doubtful; see the notes after them.", "substrate": {"formula": "GeSb2Te4", "space_group": "R-3m", "lattice_lengths_A": [4.26, 4.26, 41.25], "face": "(0001)", "cells_in_the_ending": 1, "outer_planes_before_relaxing": "Te, Sb at 1.7 Å", "on_the_relaxed_bare_face": "each element's outermost atom lies at a depth of 0.0 Å for Te, 1.7 Å for Sb and 5.4 Å for Ge", "hse06_gap_eV": 0.12, "r2scan_rvv10_gap_without_spin_orbit_coupling_eV": 0.31, "spin_orbit_coupling_included": true, "bare_ionisation_energy_eV": 4.57, "bare_electron_affinity_eV": 4.44}, "film": {"formula": "SiO2", "space_group": "I-42d", "lattice_lengths_A": [4.886, 4.886, 7.298], "face": "(110)", "cells_in_the_ending": 1, "outer_planes_before_relaxing": "O, Si at 0.5 Å, O at 1.0 Å, O at 1.7 Å", "on_the_relaxed_bare_face": "each element's outermost atom lies at a depth of 0.0 Å for O and 1.2 Å for Si", "note": "The lattice lengths are the unstrained crystal's, and the bare levels the strained film's.", "hse06_gap_eV": 7.83, "r2scan_rvv10_gap_without_spin_orbit_coupling_eV": 6.53, "spin_orbit_coupling_included": false, "bare_ionisation_energy_eV": 9.65, "bare_electron_affinity_eV": 1.83}, "fit": "3 cells of SiO₂(110) on 5 of GeSb₂Te₄(0001), with [001] along [10-10], in 78.6 Å² and 169 atoms; the film is strained by +2.8% and +1.1% in the plane and −1.1% along its normal", "values": {"valence_offset_eV": -4.19, "conduction_offset_eV": 3.51, "work_of_separation_J_per_m2": null, "shortest_distance_across_A": 2.41, "interface_dipole_eV": 0.9, "alignment": "straddling (type I), with the lower conduction edge in GeSb₂Te₄ and the higher valence edge in GeSb₂Te₄"}, "standard_errors": {}, "definitions": {"valence_offset_eV": "The film's valence edge less the substrate's.", "conduction_offset_eV": "The film's conduction edge less the substrate's.", "work_of_separation_J_per_m2": "The energy to part the interface into two relaxed slabs, with the film still strained.", "shortest_distance_across_A": "The shortest distance between an atom of the substrate and one of the film.", "interface_dipole_eV": "How far joining raises the film's levels against the substrate's, from where a common vacuum level puts them."}, "search": ["GeSb₂Te₄ ends, before relaxing and in one cell of its face, in Te, Sb at 1.7 Å", "SiO₂ ends, before relaxing and in one cell of its face, in O, Si at 0.5 Å, O at 1.0 Å, O at 1.7 Å"], "other_endings": [], "bonding": "shortest distance across 2.41 Å (O–Te, the film's atom first); contacts within 1.17 times their covalent radii and 0.7 Å of both atoms' shortest: Si–Te 2.5 per nm² at 2.60–2.76 Å", "structure": {"cell_A": [[0.0, 7.378, 0.0], [-10.65, -3.689, 0.0], [0.0, 0.0, 57.6]], "symbols": "Te Sb Te Ge Te Sb Te Te Sb Te Ge Te Sb Te Te Sb Te Ge Te Sb Te Te Sb Te Ge Te Sb Te Te Sb Te Ge Te Sb Te Te Sb Te Ge Te Sb Te Te Sb Te Ge Te Sb Te Te Sb Te Ge Te Sb Te Te Sb Te Ge Te Sb Te Te Sb Te Ge Te Sb Te O Si O O Si O O Si O O Si O O Si O O Si O O Si O O Si O O Si O O Si O O Si O O Si O O Si O O Si O O Si O O Si O O Si O O Si O O Si O O Si O O Si O O Si O O Si O O Si O O Si O O Si O O Si O O Si O O Si O O Si O O Si O O Si O O Si O", "substrate_atoms": 70, "positions_from_the_learned_potential_A": [[-8.52, 2.46, 6.52], [-6.38, 1.23, 8.22], [-8.52, 0.0, 10.23], [-8.52, 2.46, 11.89], [-6.39, 1.23, 13.58], [-6.39, 3.69, 15.59], [-8.52, 2.46, 17.28], [-6.39, 1.23, 20.24], [-8.52, 0.0, 21.94], [-8.52, 2.46, 23.95], [-6.39, 1.23, 25.64], [-6.4, 3.65, 27.25], [-8.47, 2.54, 29.26], [-6.45, 1.16, 30.92], [-4.26, 2.46, 6.52], [-2.12, 1.23, 8.22], [-4.26, 0.0, 10.23], [-4.26, 2.46, 11.89], [-2.13, 1.23, 13.58], [-2.13, 3.69, 15.59], [-4.26, 2.46, 17.28], [-2.13, 1.23, 20.24], [-4.26, 0.0, 21.94], [-4.26, 2.46, 23.95], [-2.13, 1.23, 25.64], [-2.16, 3.79, 27.31], [-4.27, 2.43, 29.38], [-2.44, 1.19, 31.3], [-6.39, -1.23, 6.52], [-4.25, 4.92, 8.22], [-6.39, 3.69, 10.23], [-6.39, -1.23, 11.89], [-4.26, 4.92, 13.58], [-4.26, -0.0, 15.59], [-6.39, -1.23, 17.28], [-4.26, 4.92, 20.24], [-6.39, 3.69, 21.94], [-6.39, -1.23, 23.95], [-4.26, 4.92, 25.64], [-4.26, -0.01, 27.3], [-6.35, -1.24, 29.32], [-4.25, 4.91, 31.04], [-10.65, -1.23, 6.52], [-8.51, -2.46, 8.22], [-10.65, -3.69, 10.23], [-10.65, -1.23, 11.89], [-8.52, -2.46, 13.58], [-8.52, -0.0, 15.59], [-10.65, -1.23, 17.28], [-8.52, -2.46, 20.24], [-10.65, -3.69, 21.94], [-10.65, -1.23, 23.95], [-8.52, -2.46, 25.64], [-8.58, -0.06, 27.37], [-10.5, -1.25, 29.28], [-8.52, -2.43, 30.99], [-2.13, 6.15, 6.52], [-10.64, 1.23, 8.22], [-2.13, 3.69, 10.23], [-2.13, 6.15, 11.89], [-0.0, 4.92, 13.58], [-0.0, 7.38, 15.59], [-2.13, 6.15, 17.28], [-0.0, 4.92, 20.24], [-2.13, 3.69, 21.94], [-2.13, 6.15, 23.95], [-0.0, 4.92, 25.64], [-10.59, -3.65, 27.19], [-2.22, 6.08, 29.37], [-10.6, 1.2, 30.91], [-1.48, 5.73, 51.08], [-2.56, 5.02, 50.3], [-4.06, 5.51, 50.01], [-2.37, 3.65, 49.47], [-1.17, 2.75, 48.87], [-3.54, -0.01, 48.29], [-5.32, -1.84, 47.68], [-10.08, 0.95, 47.11], [-0.66, 5.57, 46.61], [-2.42, 0.04, 45.9], [-1.19, 6.5, 45.4], [-3.51, 3.72, 44.89], [-1.74, 5.57, 44.2], [-2.97, 4.66, 43.69], [-4.2, 5.57, 43.19], [-2.42, 3.73, 42.49], [-1.19, 2.81, 41.98], [-3.51, 0.03, 41.48], [-5.29, -1.81, 40.78], [-10.07, 0.97, 40.28], [-0.65, 5.57, 39.77], [-2.42, 0.04, 39.07], [-1.19, 6.5, 38.57], [-3.59, 3.8, 38.02], [-1.67, 5.53, 37.38], [-2.95, 4.71, 36.85], [-3.98, 5.8, 36.26], [-2.45, 3.71, 35.7], [-1.45, 2.6, 35.11], [-4.3, -0.25, 33.88], [-5.58, 4.89, 34.45], [-0.27, 4.93, 33.71], [-1.35, 6.01, 33.59], [-5.03, 2.04, 51.08], [-6.11, 1.33, 50.3], [-7.61, 1.82, 50.01], [-5.92, -0.04, 49.47], [-4.72, -0.94, 48.87], [-7.09, 3.68, 48.29], [-8.87, 1.85, 47.68], [-2.98, 0.95, 47.11], [-4.21, 1.88, 46.61], [-5.97, 3.73, 45.9], [-4.74, 2.81, 45.4], [-7.06, 0.03, 44.89], [-5.29, 1.88, 44.2], [-6.52, 0.97, 43.69], [-7.75, 1.88, 43.19], [-5.97, 0.04, 42.49], [-4.74, -0.88, 41.98], [-7.06, 3.72, 41.48], [-8.84, 1.88, 40.78], [-2.97, 0.97, 40.28], [-4.2, 1.88, 39.77], [-5.97, 3.73, 39.07], [-4.74, 2.81, 38.57], [-7.04, 0.04, 38.13], [-5.3, 1.87, 37.35], [-6.52, 0.9, 36.88], [-7.78, 1.77, 36.35], [-6.08, -0.13, 35.71], [-4.98, -1.13, 35.08], [-7.33, 3.0, 34.1], [-9.44, 1.48, 34.29], [-3.69, 1.2, 33.6], [-4.75, 2.41, 33.8], [-8.58, -1.65, 51.08], [-9.66, -2.36, 50.3], [-0.51, 1.82, 50.01], [-9.47, 3.65, 49.47], [-8.27, 2.75, 48.87], [-10.64, -0.01, 48.29], [-1.77, 1.85, 47.68], [-6.53, 4.64, 47.11], [-7.75, -1.81, 46.61], [-9.52, 0.04, 45.9], [-8.29, -0.88, 45.4], [-10.61, -3.65, 44.89], [-8.84, -1.81, 44.2], [-10.07, -2.72, 43.69], [-0.65, 1.88, 43.19], [-9.52, 3.73, 42.49], [-8.29, 2.81, 41.98], [-10.61, 0.03, 41.48], [-1.74, 1.88, 40.78], [-6.52, 4.66, 40.28], [-7.75, -1.81, 39.77], [-9.52, 0.04, 39.07], [-8.29, -0.88, 38.57], [-10.64, -3.63, 37.99], [-8.8, -1.81, 37.36], [-10.01, -2.73, 36.81], [-0.5, 1.94, 36.21], [-9.4, 3.73, 35.63], [-8.49, 2.51, 35.11], [-0.58, 3.35, 33.95], [-2.38, 1.43, 34.49], [-5.91, 3.56, 33.58], [-6.05, 3.89, 32.03]], "relaxed_positions_A": [[-8.52, 2.46, 6.52], [-6.38, 1.23, 8.22], [-8.52, 0.0, 10.23], [-8.52, 2.46, 11.89], [-6.39, 1.23, 13.58], [-6.39, 3.69, 15.59], [-8.52, 2.46, 17.28], [-6.39, 1.23, 20.24], [-8.52, 0.0, 21.94], [-8.52, 2.46, 23.95], [-6.39, 1.23, 25.64], [-6.4, 3.65, 27.29], [-8.46, 2.55, 29.28], [-6.45, 1.2, 30.98], [-4.26, 2.46, 6.52], [-2.12, 1.23, 8.22], [-4.26, 0.0, 10.23], [-4.26, 2.46, 11.89], [-2.13, 1.23, 13.58], [-2.13, 3.69, 15.59], [-4.26, 2.46, 17.28], [-2.13, 1.23, 20.24], [-4.26, 0.0, 21.94], [-4.26, 2.46, 23.95], [-2.13, 1.23, 25.64], [-2.16, 3.77, 27.35], [-4.28, 2.46, 29.44], [-2.46, 1.2, 31.32], [-6.39, -1.23, 6.52], [-4.25, 4.92, 8.22], [-6.39, 3.69, 10.23], [-6.39, -1.23, 11.89], [-4.26, 4.92, 13.58], [-4.26, 0.0, 15.59], [-6.39, -1.23, 17.28], [-4.26, 4.92, 20.24], [-6.39, 3.69, 21.94], [-6.39, -1.23, 23.95], [-4.26, 4.92, 25.64], [-4.26, -0.01, 27.32], [-6.32, -1.22, 29.38], [-4.21, 4.94, 31.04], [-10.65, -1.23, 6.52], [-8.51, -2.46, 8.22], [-10.65, -3.69, 10.23], [-10.65, -1.23, 11.89], [-8.52, -2.46, 13.58], [-8.52, 0.0, 15.59], [-10.65, -1.23, 17.28], [-8.52, -2.46, 20.24], [-10.65, -3.69, 21.94], [-10.65, -1.23, 23.95], [-8.52, -2.46, 25.64], [-8.59, -0.04, 27.39], [-10.46, -1.24, 29.3], [-8.48, -2.41, 31.03], [-2.13, 6.15, 6.52], [-10.64, 1.23, 8.22], [-2.13, 3.69, 10.23], [-2.13, 6.15, 11.89], [0.0, 4.92, 13.58], [0.0, 7.38, 15.59], [-2.13, 6.15, 17.28], [0.0, 4.92, 20.24], [-2.13, 3.69, 21.94], [-2.13, 6.15, 23.95], [0.0, 4.92, 25.64], [-10.6, -3.64, 27.22], [-2.22, 6.08, 29.33], [-10.6, 1.21, 30.97], [-1.49, 5.73, 51.08], [-2.57, 5.02, 50.3], [-4.07, 5.52, 50.02], [-2.38, 3.66, 49.47], [-1.18, 2.76, 48.87], [-3.55, -0.0, 48.29], [-5.33, -1.84, 47.68], [-10.09, 0.96, 47.12], [-0.67, 5.58, 46.61], [-2.43, 0.05, 45.9], [-1.2, 6.51, 45.4], [-3.52, 3.73, 44.89], [-1.75, 5.58, 44.2], [-2.98, 4.66, 43.69], [-4.21, 5.58, 43.19], [-2.43, 3.74, 42.49], [-1.2, 2.82, 41.99], [-3.52, 0.04, 41.48], [-5.3, -1.8, 40.78], [-10.08, 0.97, 40.28], [-0.66, 5.58, 39.77], [-2.43, 0.05, 39.07], [-1.2, 6.51, 38.57], [-3.6, 3.81, 38.03], [-1.68, 5.53, 37.4], [-2.96, 4.72, 36.84], [-3.99, 5.81, 36.26], [-2.45, 3.71, 35.71], [-1.45, 2.6, 35.11], [-4.31, -0.23, 33.89], [-5.59, 4.91, 34.45], [-0.28, 4.92, 33.7], [-1.38, 5.98, 33.67], [-5.04, 2.04, 51.08], [-6.12, 1.33, 50.3], [-7.62, 1.83, 50.02], [-5.93, -0.03, 49.47], [-4.73, -0.93, 48.87], [-7.1, 3.69, 48.29], [-8.88, 1.85, 47.68], [-2.99, 0.96, 47.12], [-4.22, 1.89, 46.61], [-5.98, 3.74, 45.9], [-4.75, 2.82, 45.4], [-7.07, 0.04, 44.89], [-5.3, 1.89, 44.2], [-6.53, 0.97, 43.69], [-7.76, 1.89, 43.19], [-5.98, 0.05, 42.49], [-4.75, -0.87, 41.99], [-7.07, 3.73, 41.48], [-8.85, 1.89, 40.78], [-2.98, 0.97, 40.28], [-4.21, 1.89, 39.77], [-5.98, 3.74, 39.07], [-4.75, 2.82, 38.57], [-7.03, 0.03, 38.16], [-5.32, 1.87, 37.36], [-6.54, 0.9, 36.9], [-7.83, 1.74, 36.4], [-6.09, -0.12, 35.73], [-4.99, -1.12, 35.08], [-7.31, 2.98, 34.19], [-9.44, 1.47, 34.29], [-3.69, 1.23, 33.61], [-4.74, 2.44, 33.82], [-8.59, -1.64, 51.08], [-9.67, -2.36, 50.3], [-0.52, 1.83, 50.02], [-9.48, 3.66, 49.47], [-8.28, 2.76, 48.87], [-10.65, -0.0, 48.29], [-1.78, 1.85, 47.68], [-6.54, 4.64, 47.12], [-7.76, -1.8, 46.61], [-9.53, 0.05, 45.9], [-8.3, -0.87, 45.4], [-10.62, -3.65, 44.89], [-8.85, -1.8, 44.2], [-10.08, -2.71, 43.69], [-0.66, 1.89, 43.19], [-9.53, 3.74, 42.49], [-8.3, 2.82, 41.99], [-10.62, 0.04, 41.48], [-1.75, 1.89, 40.78], [-6.53, 4.66, 40.28], [-7.76, -1.8, 39.77], [-9.53, 0.05, 39.07], [-8.3, -0.87, 38.57], [-10.65, -3.62, 38.01], [-8.81, -1.8, 37.36], [-10.02, -2.73, 36.82], [-0.51, 1.94, 36.23], [-9.42, 3.71, 35.65], [-8.5, 2.49, 35.14], [-0.57, 3.33, 33.96], [-2.38, 1.43, 34.51], [-5.93, 3.57, 33.6], [-6.12, 3.87, 32.05]], "largest_force_eV_per_A": 0.053}, "notes_on_the_results": {"warnings": ["Spin–orbit coupling may close or invert GeSb₂Te₄'s gap, so its edges may be out by a few tenths of an eV.", "The joined cell has rearranged, moving an atom of O in SiO₂ by 2.5 Å, and another search could end elsewhere.", "Alone, the slab of SiO₂ has rearranged, moving an atom of O by 2.7 Å. Its bare levels are that slab's, and the work is measured against it.", "The comparison with measurements had no search of the whole zone, and took every spin–orbit shift from r²SCAN, so it doesn't test how the edges of GeSb₂Te₄ are found here."], "why_null": "Values of work_of_separation_J_per_m2 that aren't known to be sound are left out."}, "run_times": ["structure search with the learned potential PET-MAD and D3 (169 atoms): 525 s on 16 vCPUs (AMD EPYC).", "r²SCAN+rVV10 potentials and edges of a bulk crystal in our DFT code, 2 runs (6 to 7 atoms): 6 to 18 s each on 16 vCPUs (AMD EPYC, Intel Xeon).", "HSE06 band edges of a bulk crystal in our DFT code, 2 runs (6 to 7 atoms): 8 to 31 s each on 16 vCPUs (AMD EPYC).", "r²SCAN+rVV10 relaxation of a slab in our DFT code, 3 runs (70 to 169 atoms): 39 to 593 s each on 16 vCPUs (AMD EPYC, Intel Xeon).", "r²SCAN+rVV10 single point of a slab in our DFT code, 3 runs (70 to 169 atoms): 30 to 297 s each on 16 vCPUs (AMD EPYC, Intel Xeon).", "HSE06 band edges of GeSb₂Te₄, at listed points and over the zone, in our DFT code (7 atoms): 35 s on 16 vCPUs (Intel Xeon).", "HSE06 band edges of GeSb₂Te₄ over the zone, without and with spin–orbit coupling, each started from r²SCAN, in our DFT code (7 atoms): 131 s on 16 vCPUs (Intel Xeon).", "HSE06 band edges of SiO₂, at listed points and over the zone, in our DFT code (6 atoms): 9 s on 16 vCPUs (AMD EPYC)."]}